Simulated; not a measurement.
{"formula": "La2GeWO8", "space_group": "I-4", "property": "elastic stiffness", "method": {"name": "r²SCAN, from the stresses under strains of about 1% with the atoms relaxed, at 0 K", "program": "dft", "known_error": "In our tests of r²SCAN on semiconductors and insulators without moments, the bulk modulus was typically 6% from the measured one (167 crystals), and the shear modulus 4%, mostly too high (57)."}, "notes": ["The constants are the independent ones, in Voigt's notation, with x along a and y in the plane of a and b.", "The values leave out spin–orbit coupling.", "The remaining notes are on the crystal's structure and ground state.", "In a wide-gap oxide of Ti, V, Nb, Ta, Mo or W, the gap in r²SCAN is typically 0 to 15% below the measured edge of absorption, by our tests."], "structure": {"cell": {"a": 5.301, "c": 11.676}, "sites": [["La", "2a", 0, 0, 0], ["La", "2c", 0, 0.5, 0.25], ["Ge", "2b", 0, 0, 0.5], ["W", "2d", 0, 0.5, 0.75], ["O", "8g", 0.1419, 0.2506, 0.8301], ["O", "8g", 0.153, 0.7652, 0.4156]], "relaxed_in": "r²SCAN", "starting_structure": "a guess, made by putting other elements into another crystal's structure, and relaxing or resizing it with learned potentials"}, "values": {"bulk_modulus_GPa": null, "shear_modulus_GPa": null, "young_modulus_GPa": null, "poisson_ratio": null, "elastically_stable": false, "elastic_constants_GPa": {"C11": 181, "C12": 142, "C13": 92.4, "C33": 188, "C44": 17.4, "C66": 17.9, "C16": -58.1}, "density_g_per_cm3": 6.7}, "ground_state": {"method": "r²SCAN", "program": "dft", "energy_above_hull_meV_per_atom": 0, "magnetic_order": "none"}, "notes_on_the_results": {"notes": ["The crystal is mechanically unstable, and has no moduli: a strain in the proportions ε₁ = 0.5, ε₂ = −0.5, ε₆ = 1 lowers its energy."]}, "run_times": {"this_property": ["r²SCAN relaxation in a fixed cell for the elastic constants, 5 runs (12 atoms, 128 k-points): from 6 s (1 step) to 31 s (6 steps) on 16 vCPUs (AMD EPYC), summing to 98 s."]}}